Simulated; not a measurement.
{"formula": "AlTa6C3S6", "space_group": "C2/m", "property": "Bader charges", "method": {"name": "r²SCAN, with Bader's analysis of the density", "program": "our DFT code", "known_error": "In our tests on over 100 crystals, our DFT code's and VASP's mean charges of an element differed by 0.01 e in the median, and by about 0.3 e at most, in perchlorates, where our DFT code's match a calculation with all the electrons."}, "notes": ["Sites are numbered by element in the order of the structure's list, and are given only where an element's atoms differ by 0.05 e or more.", "A Bader charge is not an oxidation state: in a salt it's usually smaller, and in an alloy it also counts how the atoms share the space.", "Our own script averages the atoms' charges, and gives any maximum of the density on a bond between two like atoms of a non-metal or metalloid to those atoms.", "Electrons between the atoms, as in an electride, count as an atom's unless the density has a maximum there.", "The values leave out spin–orbit coupling."], "structure": {"cell": {"a": 5.757, "b": 9.972, "c": 8.714, "beta": 102.9}, "sites": [["Al", "2a", 0, 0, 0], ["Ta", "4i", 0.1207, 0, 0.373], ["Ta", "8j", 0.1231, 0.3345, 0.3675], ["C", "2d", 0, 0.5, 0.5], ["C", "4h", 0, 0.1711, 0.5], ["S", "4i", 0.275, 0, 0.8291], ["S", "8j", 0.2221, 0.1653, 0.1737]], "relaxed_in": "r²SCAN", "starting_structure": "a guess, made by putting other elements into another crystal's structure, and relaxing or resizing it with learned potentials"}, "values": {"mean_charges_e": {"Al": 2.37, "Ta": 1.83, "C": -2.04, "S": -1.21}, "charges_of_unlike_sites_e": {"Ta1": 1.78, "Ta2": 1.86}, "mean_basin_volumes_Å3": {"Al": 4.6, "Ta": 11.7, "C": 11.7, "S": 22.3}}, "ground_state": {"method": "r²SCAN", "program": "our DFT code", "energy_above_hull_meV_per_atom": 23, "magnetic_order": "none"}, "run_times": {"this_property": ["Our DFT code, r²SCAN single point with Bader charges (16 atoms, 375 k-points): 19 s on 16 vCPUs (AMD EPYC)."]}}